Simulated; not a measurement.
{"series": "Substitutional Rh at the 1/2⟨110⟩ edge dislocation in fcc elements", "what_changes": "the host", "about": "These values are gathered from the members' own records, and the series may have further members that aren't given here. A pair of members is compared in the methods that have both. The methods disagree on it if two put it in opposite orders, each by more than any stated margin, and it's otherwise too close to tell if one is within that margin. Signs are counted likewise. A percentage is null where the mean size is within the margin. Agreement between methods doesn't show that they're right.", "quantities": [{"quantity": "the binding energy at the best place found, in eV (positive for attraction)", "methods_and_checks": ["Plane-wave PAW DFT, on periodic arrays of dislocations 1 to 4 nm apart. PBEsol relaxed the structures, or RPBE those of Fe, Co and Ni, and the other methods are single points. This kind of calculation narrowly missed its check against measurements. r²SCAN gave 9 of 13 bindings within a factor of 1.5 (median error 18%), while H in Al, N in Fe, O in Ta and Ag in Al were 36 to 70% too weak. Differences between like cases had 13 of 16 signs right, but a median error of 53%, where 50% was allowed. That covers only the hosts Al, Fe, Ni, Cu, Ag, Ta and W."], "members": [{"member": "Al", "PBEsol": 0.25, "r²SCAN": 0.24, "RPBE": 0.23}, {"member": "Ni"}, {"member": "Cu", "PBEsol": 0.08, "r²SCAN": 0.09, "RPBE": 0.03}, {"member": "Pd", "PBEsol": 0.03, "RPBE": 0.04}, {"member": "Ag", "PBEsol": 0.06, "r²SCAN": 0.04, "RPBE": 0.03}, {"member": "Ir", "PBEsol": 0.11, "r²SCAN": 0.11, "RPBE": 0.09}, {"member": "Pt", "note": "Its record lists doubts.", "PBEsol": 0.02, "r²SCAN": 0.01, "RPBE": 0.01}, {"member": "Au", "note": "Its record lists doubts.", "PBEsol": 0.0, "r²SCAN": -0.01, "RPBE": -0.02}]}]}